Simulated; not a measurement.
{"property": "binding of a point defect to a dislocation", "host": "Cu", "host_structure": "fcc", "dislocation": "1/2⟨110⟩ edge dislocation", "burgers_vector": "1/2⟨110⟩, 2.52 Å long", "line": "⟨112⟩", "glide_plane": "{111}", "defect": "Ti in place of Cu", "series": ["Substitutes for Cu, and its vacancy, at the 1/2⟨110⟩ edge dislocation in Cu, by defect", "Ti in place of Cu at the dislocations of Cu, by dislocation", "Substitutional Ti at the 1/2⟨110⟩ edge dislocation in fcc elements, by host"], "definition": "The defect's energy in the perfect crystal less that at its best place found at the core, each over the same cell without it, so that a positive value means attraction. The defect is defined by the atoms added and removed, and may take any shape.", "cell": "A periodic cell of 744 atoms, 8.7 Å long along the line, has two straight dislocations of opposite sign. Each lies 22 Å from the nearest other, and the cell was strained to cancel its mean normal stresses across the line, which leaves shear stresses of up to 0.7 GPa. Like dislocations repeat every 39 Å on a glide plane, which makes a split or spread core narrower than a lone one. One dislocation takes the defect.", "method": "Plane-wave PAW DFT in our DFT code, at 0 K, with no vibrations or spin–orbit coupling. Every run has a cutoff of 330 eV (the middle of its fade, and below the program's default for many elements), with our DFT code's larger frozen core for Cu, and Gaussian smearing of 0.25 eV. PBEsol relaxed the structures, at its own lattice. The values in r²SCAN and RPBE are single points on those, scaled to each one's own volume. Each supercell's energy follows our DFT code's search for lower electronic states, magnetic ones included. The reference is a perfect supercell of 288 atoms with the same length along the line. Forces are under 0.02 eV/Å, with the atoms over 10 Å across the line from the defect held, on a 1×1×2 k-mesh that is shifted by a quarter step. Half-shifted meshes of 2×2×7 and 3×3×7 in the two cells, run from the same moments with no new search, change PBEsol's binding by -0.01 eV, which is added to each method's value. They also decide between places within 0.08 eV.", "search": "At the core the learned potential PET-MAD made 47 relaxations, from unlike sites and from random leaps. DFT relaxed 5 structures: the lowest of those and some sites picked for their strain or bonding. The perfect crystal was searched likewise, with 1 in DFT.", "known_errors": "This kind of calculation narrowly missed its check against measurements. r²SCAN gave 9 of 13 bindings within a factor of 1.5 (median error 18%), while H in Al, N in Fe, O in Ta and Ag in Al were 36 to 70% too weak. Differences between like cases had 13 of 16 signs right, but a median error of 53%, where 50% was allowed. That covers only the hosts Al, Fe, Ni, Cu, Ag, Ta and W. In a test with embedded-atom potentials, this cell bound a vacancy 16% more strongly in Al and 26% more strongly in Cu than a cell over twice as wide. In 5 DFT repeats, a line at least half as long again changed the binding by 0.015 eV (3%) on average. In 11 random cases, a search twice as wide and from another seed changed none by over 0.03 eV (3%). On nine bindings in Al, Cu, Mo and W, eight of them in smaller cells, r²SCAN in VASP differed by 0.012 eV (2%) on average, and by at most 0.035 eV (9%). On 27 in Al, Nb and Ta it differed by 0.029 eV (4%) on average, and most for Fe, whose moments differed too: by 0.12 eV (14%) in Ta, and by 0.23 eV in Nb, where our DFT code found no binding. In 58 tests of r²SCAN, PBEsol and RPBE on small cells, these settings gave forces within 0.5% of those at 600 eV with the default cores.", "binding_energy_eV": {"PBEsol": 0.23, "r²SCAN": 0.24, "RPBE": 0.17}, "agreement": "All find attraction. They span 0.07 eV, or 33% of their mean size.", "by_place": {"about": "PBEsol's binding at each unlike place that it relaxed, on the relaxations' mesh, plus the finer meshes' change of the best place's binding. So the other rows can be 0.1 eV off.", "columns": ["x from the core's middle (Å)", "y", "the clean site's volume (% over the crystal's)", "nearest atoms", "binding (eV)"], "rows": [[4.1, 1.3, 5.9, "13 Cu at 2.50–2.94 Å", 0.23], [-4.0, 3.3, 3.7, "12 Cu at 2.53–2.69 Å", 0.19], [15.9, -0.4, 0.0, "12 Cu at 2.55–2.57 Å", 0.01, "between the dislocations"], [-4.8, -2.8, -2.6, "12 Cu at 2.49–2.58 Å", -0.13], [4.8, -0.7, -2.5, "12 Cu at 2.44–3.04 Å", -0.18]]}, "structures_in_PBEsol": {"about": "Of the main states. Atoms are given in Å from the guest, with z along the line, and at the core y normal to {111}. The crystal's nearest neighbours are 2.52 Å apart. A Löwdin charge depends on its basis, and suits only a comparison of the two places.", "clean_core": {"atoms_unlike_the_crystal's_by_common_neighbour_analysis_in_4.36_ang_of_line": {"bcc": 2, "hcp": 10, "other": 8}}, "at_the_core": {"ang_from_the_core's_middle": 4.3, "side": "away from the extra half-plane (stretched)", "clean_site's_Voronoi_volume_percent_over_the_crystal's": 5.9, "nearest_atoms": "13 Cu at 2.50–2.94 Å", "ang_off_its_site": 0.03, "host_atoms_that_moved_over_0.3_bonds": 0, "Lowdin_charge_e": -0.07, "moment_added_to_the_cell_muB": 0.0, "atoms": ["Ti 0.00 0.00 0.00", "Cu -0.50 -2.15 -1.16", "Cu 0.73 -2.13 1.15", "Cu 1.31 2.11 0.60", "Cu 1.40 0.04 2.16", "Cu -1.41 2.06 0.64", "Cu -1.37 0.00 -2.19", "Cu -0.05 2.06 -1.59", "Cu 1.38 0.06 -2.27", "Cu -1.42 0.02 2.26", "Cu 2.72 0.11 -0.08", "Cu -2.74 0.02 0.06", "Cu -1.66 -2.07 0.98", "Cu 1.89 -2.02 -0.99", "Cu -0.04 2.02 2.76", "Cu -2.71 2.02 -1.55", "Cu 2.59 2.12 -1.61", "Cu -2.87 -2.05 -1.25"]}, "in_the_perfect_crystal": {"nearest_atoms": "12 Cu at 2.56 Å", "ang_off_its_site": 0.0, "host_atoms_that_moved_over_0.3_bonds": 0, "Lowdin_charge_e": -0.1, "moment_added_to_the_cell_muB": 0.0, "atoms": ["Ti 0.00 0.00 0.00", "Cu 1.28 0.00 -2.21", "Cu -1.28 0.00 2.21", "Cu -1.28 0.00 -2.21", "Cu 1.28 0.00 2.21", "Cu -2.56 0.00 0.00", "Cu 0.00 2.09 -1.48", "Cu 2.56 0.00 0.00", "Cu -1.28 2.09 0.74", "Cu 0.00 -2.09 1.48", "Cu 1.28 -2.09 -0.74", "Cu 1.28 2.09 0.74", "Cu -1.28 -2.09 -0.74", "Cu 0.00 2.06 2.90", "Cu 0.00 -2.06 -2.90", "Cu 2.52 2.05 -1.45", "Cu -2.52 -2.05 1.45", "Cu -2.52 2.05 -1.45", "Cu 2.52 -2.05 1.45"]}}, "run_times": ["PBEsol relaxation of the host alone in the dipole's cell, with a search for lower electronic states, in our DFT code (744 atoms): 177 s on one H200.", "a search of a defect's sites and shapes, with the learned potential PET-MAD, 2 runs (288 to 744 atoms): 144 to 189 s each on 16 vCPUs (AMD EPYC, Intel Xeon).", "PBEsol relaxation of the defect in the dipole's cell, with a search for lower electronic states, in our DFT code, 5 runs (744 atoms): 183 to 198 s each on one H200.", "PBEsol single point of the host alone in the dipole's cell, on a finer mesh, in our DFT code (744 atoms): 81 s on one H200.", "PBEsol single point of the defect in the dipole's cell, on a finer mesh, in our DFT code, 2 runs (744 atoms): 105 s each on one H200.", "r²SCAN single point of the defect in the dipole's cell, with a search for lower electronic states, in our DFT code (744 atoms): 334 s on one H200.", "r²SCAN single point of the host alone in the dipole's cell, with a search for lower electronic states, in our DFT code (744 atoms): 252 s on one H200.", "RPBE single point of the defect in the dipole's cell, with a search for lower electronic states, in our DFT code (744 atoms): 205 s on one H200.", "RPBE single point of the host alone in the dipole's cell, with a search for lower electronic states, in our DFT code (744 atoms): 149 s on one H200.", "PBEsol relaxation of the host alone in the perfect supercell, with a search for lower electronic states, in our DFT code (288 atoms): 675 s on 16 vCPUs (AMD EPYC).", "PBEsol relaxation of the defect in the perfect supercell, with a search for lower electronic states, in our DFT code (288 atoms): 857 s on 16 vCPUs (AMD EPYC).", "PBEsol single point of the host alone in the perfect supercell, on a finer mesh, in our DFT code (288 atoms): 26 s on one H200.", "PBEsol single point of the defect in the perfect supercell, on a finer mesh, in our DFT code (288 atoms): 31 s on one H200.", "r²SCAN single point of the defect in the perfect supercell, with a search for lower electronic states, in our DFT code (288 atoms): 1,333 s on 16 vCPUs (AMD EPYC).", "r²SCAN single point of the host alone in the perfect supercell, with a search for lower electronic states, in our DFT code (288 atoms): 1,146 s on 16 vCPUs (AMD EPYC).", "RPBE single point of the defect in the perfect supercell, with a search for lower electronic states, in our DFT code (288 atoms): 771 s on 16 vCPUs (AMD EPYC).", "RPBE single point of the host alone in the perfect supercell, with a search for lower electronic states, in our DFT code (288 atoms): 707 s on 16 vCPUs (AMD EPYC)."]}